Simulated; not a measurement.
{"formula": "Ca2AsBr", "space_group": "C2/c", "property": "band gap", "method": {"name": "HSE06, without phonons or spin–orbit coupling, but for the values that name the coupling", "program": "dft", "known_error": "In our tests on 150 semiconductors to which it gave 1 to 4 eV, HSE06 missed the measured gap by 0.3 eV on average, and was up to about 1 eV too narrow in ionic ones."}, "structure": {"cell": {"a": 8.496, "b": 16.811, "c": 7.428, "beta": 124.27}, "sites": [["Ca", "8f", 0.2055, 0.0632, 0.2176], ["Ca", "8f", 0.2331, 0.1882, 0.7175], ["As", "4e", 0, 0.194, 0.25], ["As", "4e", 0, 0.9316, 0.25], ["Br", "4e", 0, 0.4442, 0.25], ["Br", "4e", 0, 0.6801, 0.25]], "relaxed_in": "r²SCAN+rVV10", "starting_structure": "a guess, made by putting other elements into another crystal's structure, and relaxing or resizing it with learned potentials"}, "values": {"band_gap_eV": 2.09, "gap_type": "direct", "valence_top_at": "Γ", "conduction_bottom_at": "Γ", "least_direct_gap_eV": 2.09, "band_gap_with_spin_orbit_eV": 2.06}, "ground_state": {"method": "r²SCAN+rVV10", "program": "dft", "energy_above_hull_meV_per_atom": 0, "band_gap_eV": 1.67, "magnetic_order": "none"}, "notes_on_the_results": {"notes": ["The gap with spin–orbit coupling is HSE06's, less the 0.03 eV that the coupling takes from the gap in r²SCAN on this structure."]}, "run_times": {"this_property": ["HSE06 single point with band energies (16 atoms, 3×3×3 k-mesh, bands at 6 k-points): 42 s on 16 vCPUs (Intel Xeon).", "r²SCAN single point (16 atoms, 3×3×3 k-mesh): 20 s on 4 vCPUs (Intel Xeon).", "r²SCAN single point (16 atoms, 96 k-points): 12 s on 16 vCPUs (Intel Xeon).", "r²SCAN single point with band energies (16 atoms, 3×3×3 k-mesh, bands at 68 k-points): 31 s on 16 vCPUs (Intel Xeon).", "r²SCAN single point with band energies (16 atoms, 3×3×3 k-mesh, bands at 20 k-points): 26 s on 4 vCPUs (Intel Xeon).", "r²SCAN+SOC single point with band energies (16 atoms, 3×3×3 k-mesh, with a search for the band edges over many further k-points): 22 s on 16 vCPUs (Intel Xeon).", "Together these used 32 vCPU-minutes.", "Of these, the runs added for a study of the band edges with spin–orbit coupling (methods run: r²SCAN, r²SCAN+SOC) used 20 vCPU-minutes.", "A calculation may also rest on runs that weren't added for it."]}}